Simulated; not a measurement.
{"material": "Cmcm BaZnOS(010) on P6₃mc InN(11-20)", "family": "junctions of semiconductors and insulators", "design": {"substrate": "InN", "film": "BaZnOS", "fit": 1}, "method": "One abrupt interface between two stoichiometric slabs in vacuum, at 0 K, with the film strained to the substrate. Indices are on the axes of each space group's standard setting. Each crystal was relaxed beforehand in r²SCAN+rVV10 in VASP. The learned potential PET-MAD ranked its faces and endings, and with D3 chose the arrangement, and but for magnetic metals and some other magnets set the film's thinning and inner displacements and each slab's far face, which DFT holds as they are. r²SCAN+rVV10 in our DFT code (PAW, 480 eV, dipole correction) relaxed up to 6 Å on each side of the interface, and the same atoms of each slab alone, for up to three pairs of endings. The values are those of the pair with the highest work of separation less the cost of its two cuts, which is the potential's less what the bare slabs gain in DFT. Band edges are those of the unstrained bulk crystals in HSE06, plus any spin–orbit shift from r²SCAN in VASP, lined up by the atoms' potentials in each slab's middle, and followed to the interface along any field there.", "check_against_measurements": {"summary": "The valence offsets were compared with published measurements on 103 pairs, whatever face was measured, and the conduction offsets on 40, many of them derived from measured gaps. They were 0.91 and 0.93 eV off (root mean square). Half of the valence offsets were within 0.38 eV, but 19 missed by over 1 eV, and the worst by 3.9 eV. Sorted afterwards, those with a face that is said to be made neutral by a partly filled plane, or with a warning of a field, did no better than predicting no change, and those with a gap of over 6 eV were about 1.2 eV off. The work and the dipole are unchecked. About a fifth of the library was added after this comparison: most of its magnets, ordered alloys and semimetals, every crystal of over 24 atoms, and those with Pr, Nd or a noble gas.", "properties": {"valence offset": {"bar": "missed, with a mean error in a change of 0.92 eV, against a bar of 0.35 and 1.76 for predicting no change", "least_change_taken_as_resolved": "0.95 eV"}, "conduction offset": {"bar": "missed, with a mean error in a change of 0.70 eV, against a bar of 0.35 and 1.42 for predicting no change", "least_change_taken_as_resolved": "0.95 eV"}}}, "known_limit": "Our DFT code often warns that a k-mesh, which is shifted off Γ, lacks the crystal's symmetry. For 107 bulk crystals with that warning, the HSE06 gaps were within 0.1 eV of VASP's. Its effect on the slabs is untested.", "warnings": ["Nothing tests how far the two crystals would react in time, or whether this interface could be grown. Other faces, endings or oxygen contents can give very different values."], "caution": "Some of these results are doubtful; see the notes after them.", "substrate": {"formula": "InN", "space_group": "P6_3mc", "lattice_lengths_A": [3.54, 3.54, 5.723], "face": "(11-20)", "cells_in_the_ending": 1, "outer_planes_before_relaxing": "In₂N₂, In₂N₂ at 1.8 Å", "on_the_relaxed_bare_face": "each element's outermost atom lies at a depth of 0.0 Å for N and 0.2 Å for In", "hse06_gap_eV": 0.68, "r2scan_rvv10_gap_without_spin_orbit_coupling_eV": 0.04, "spin_orbit_coupling_included": true, "bare_ionisation_energy_eV": 5.96, "bare_electron_affinity_eV": 5.27}, "film": {"formula": "BaZnOS", "space_group": "Cmcm", "lattice_lengths_A": [3.932, 12.838, 6.094], "face": "(010)", "cells_in_the_ending": 1, "outer_planes_before_relaxing": "S, BaZn at 1.2 Å, O₂ at 2.5 Å", "on_the_relaxed_bare_face": "each element's outermost atom lies at a depth of 0.0 Å for S, 1.2 Å for Ba, 1.2 Å for Zn and 2.5 Å for O", "note": "The lattice lengths are the unstrained crystal's, and the bare levels the strained film's.", "hse06_gap_eV": 3.38, "r2scan_rvv10_gap_without_spin_orbit_coupling_eV": 2.62, "spin_orbit_coupling_included": true, "bare_ionisation_energy_eV": 6.34, "bare_electron_affinity_eV": 2.96}, "fit": "3 cells of BaZnOS(010) on 2 of InN(11-20), with [001] along [1-100], in 70.2 Å² and 176 atoms; the film is strained by +0.6% and −3.0% in the plane and +1.7% along its normal", "values": {"valence_offset_eV": -0.68, "conduction_offset_eV": 2.02, "work_of_separation_J_per_m2": 0.84, "shortest_distance_across_A": 2.65, "interface_dipole_eV": -0.29, "alignment": "straddling (type I), with the lower conduction edge in InN and the higher valence edge in InN"}, "standard_errors": {}, "definitions": {"valence_offset_eV": "The film's valence edge less the substrate's.", "conduction_offset_eV": "The film's conduction edge less the substrate's.", "work_of_separation_J_per_m2": "The energy to part the interface into two relaxed slabs, with the film still strained.", "shortest_distance_across_A": "The shortest distance between an atom of the substrate and one of the film.", "interface_dipole_eV": "How far joining raises the film's levels against the substrate's, from where a common vacuum level puts them."}, "search": ["the learned potential PET-MAD, with D3's dispersion, relaxed 32 placings, and has a work of separation of 0.79 J/m² for this one", "InN ends, before relaxing and in one cell of its face, in In₂N₂, In₂N₂ at 1.8 Å", "BaZnOS ends, before relaxing and in one cell of its face, in S, BaZn at 1.2 Å, O₂ at 2.5 Å"], "other_endings": [], "bonding": "shortest distance across 2.65 Å (S–In, the film's atom first); contacts within 1.17 times their covalent radii and 0.7 Å of both atoms' shortest: S–In 4.3 per nm² at 2.65–2.72 Å, Ba–N 4.3 per nm² at 2.86–3.04 Å, Ba–In 2.8 per nm² at 3.34–3.56 Å", "structure": {"cell_A": [[0.0, 6.132, 0.0], [-11.446, 0.0, 0.0], [0.0, 0.0, 56.0]], "symbols": "In In N N In In N N In In N N In In N N In In N N In In N N In In N N In In N N In In N N In In N N In In N N In In N N In In N N In In N N In In N N In In N N In In N N In In N N In In N N In In N N In In N N In In N N In In N N In In N N In In N N In In N N S Ba Zn O O Zn Ba S S Ba Zn O O Zn Ba S S Ba Zn O O Zn Ba S S Ba Zn O O Zn Ba S S Ba Zn O O Zn Ba S S Ba Zn O O Zn Ba S S Ba Zn O O Zn Ba S S Ba Zn O O Zn Ba S S Ba Zn O O Zn Ba S", "substrate_atoms": 104, "positions_from_the_learned_potential_A": [[-5.85, 3.88, 7.73], [-2.99, 2.25, 7.73], [-2.15, 4.13, 7.48], [-5.01, 2.0, 7.48], [-5.71, 0.99, 9.23], [-2.85, 5.14, 9.23], [-2.15, 1.03, 9.28], [-5.01, 5.1, 9.28], [-5.72, 4.08, 11.07], [-2.86, 2.05, 11.07], [-2.17, 4.1, 11.03], [-5.03, 2.03, 11.03], [-5.71, 1.02, 12.81], [-2.85, 5.11, 12.81], [-2.16, 1.02, 12.81], [-5.02, 5.11, 12.81], [-5.71, 4.09, 14.58], [-2.85, 2.04, 14.58], [-2.16, 4.09, 14.58], [-5.02, 2.04, 14.58], [-5.71, 1.02, 16.35], [-2.85, 5.11, 16.35], [-2.16, 1.02, 16.35], [-5.02, 5.11, 16.35], [-5.71, 4.09, 18.12], [-2.85, 2.04, 18.12], [-2.16, 4.09, 18.12], [-5.02, 2.04, 18.12], [-5.71, 1.02, 19.89], [-2.85, 5.11, 19.89], [-2.16, 1.02, 19.89], [-5.02, 5.11, 19.89], [-5.71, 4.09, 21.66], [-2.85, 2.04, 21.66], [-2.16, 4.09, 21.66], [-5.02, 2.04, 21.66], [-5.71, 1.02, 23.43], [-2.85, 5.11, 23.43], [-2.16, 1.02, 23.43], [-5.02, 5.11, 23.43], [-5.73, 4.12, 25.18], [-2.88, 2.03, 25.17], [-2.19, 4.07, 25.22], [-5.05, 2.07, 25.22], [-5.72, 1.12, 27.07], [-2.85, 5.03, 27.06], [-2.18, 0.93, 26.9], [-5.01, 5.23, 26.92], [-5.86, 4.14, 28.5], [-2.98, 2.01, 28.52], [-2.16, 3.94, 28.81], [-5.05, 2.22, 28.83], [-0.12, 3.88, 7.73], [-8.71, 2.25, 7.73], [-7.87, 4.13, 7.48], [-10.73, 2.0, 7.48], [-11.44, 0.99, 9.23], [-8.57, 5.14, 9.23], [-7.88, 1.03, 9.28], [-10.74, 5.1, 9.28], [-11.44, 4.08, 11.07], [-8.58, 2.05, 11.07], [-7.89, 4.1, 11.03], [-10.75, 2.03, 11.03], [-11.44, 1.02, 12.81], [-8.57, 5.11, 12.81], [-7.88, 1.02, 12.81], [-10.74, 5.11, 12.81], [-11.44, 4.09, 14.58], [-8.57, 2.04, 14.58], [-7.88, 4.09, 14.58], [-10.74, 2.04, 14.58], [-11.44, 1.02, 16.35], [-8.57, 5.11, 16.35], [-7.88, 1.02, 16.35], [-10.74, 5.11, 16.35], [-11.44, 4.09, 18.12], [-8.57, 2.04, 18.12], [-7.88, 4.09, 18.12], [-10.74, 2.04, 18.12], [-11.44, 1.02, 19.89], [-8.57, 5.11, 19.89], [-7.88, 1.02, 19.89], [-10.74, 5.11, 19.89], [-11.44, 4.09, 21.66], [-8.57, 2.04, 21.66], [-7.88, 4.09, 21.66], [-10.74, 2.04, 21.66], [-11.44, 1.02, 23.43], [-8.57, 5.11, 23.43], [-7.88, 1.02, 23.43], [-10.74, 5.11, 23.43], [-0.02, 4.1, 25.17], [-8.59, 2.04, 25.15], [-7.9, 4.08, 25.21], [-10.76, 2.06, 25.23], [-0.04, 1.08, 27.04], [-8.62, 5.06, 27.01], [-7.87, 0.93, 26.89], [-10.77, 5.19, 26.91], [-0.07, 4.11, 28.57], [-8.76, 2.11, 28.36], [-7.94, 3.96, 28.75], [-10.79, 2.14, 28.82], [-10.18, 2.92, 48.52], [-10.17, 5.98, 47.34], [-8.27, 2.91, 47.3], [-8.27, 4.48, 46.0], [-8.27, 1.35, 46.01], [-0.64, 5.98, 44.71], [-10.17, 2.92, 44.61], [-10.17, 5.98, 43.47], [-8.27, 2.92, 42.01], [-8.27, 5.98, 40.89], [-10.17, 2.92, 40.74], [-10.17, 4.45, 39.48], [-10.17, 1.38, 39.48], [-10.17, 5.98, 38.21], [-0.64, 2.92, 38.06], [-8.27, 5.98, 36.95], [-10.15, 2.87, 35.49], [-10.15, 5.9, 34.37], [-8.26, 2.79, 34.19], [-8.25, 4.29, 32.94], [-8.28, 1.24, 32.87], [-0.62, 6.08, 31.74], [-10.18, 2.68, 31.56], [-10.26, 5.65, 30.47], [-2.54, 2.92, 48.52], [-2.54, 5.98, 47.34], [-0.64, 2.91, 47.3], [-0.64, 4.48, 46.0], [-0.64, 1.35, 46.01], [-4.45, 5.98, 44.71], [-2.54, 2.92, 44.61], [-2.54, 5.98, 43.47], [-0.64, 2.92, 42.01], [-0.64, 5.98, 40.89], [-2.54, 2.92, 40.74], [-2.54, 4.45, 39.48], [-2.54, 1.38, 39.48], [-2.54, 5.98, 38.21], [-4.45, 2.92, 38.06], [-0.64, 5.98, 36.95], [-2.55, 2.99, 35.51], [-2.55, 6.11, 34.41], [-0.63, 2.97, 34.25], [-0.72, 4.52, 33.01], [-0.52, 1.42, 33.04], [-4.44, 0.0, 31.74], [-2.54, 3.33, 31.56], [-2.53, 0.35, 30.57], [-6.36, 2.92, 48.52], [-6.36, 5.98, 47.34], [-4.45, 2.91, 47.3], [-4.46, 4.48, 46.0], [-4.45, 1.35, 46.01], [-8.27, 5.98, 44.71], [-6.36, 2.92, 44.61], [-6.36, 5.98, 43.47], [-4.45, 2.92, 42.01], [-4.45, 5.98, 40.89], [-6.36, 2.92, 40.74], [-6.36, 4.45, 39.48], [-6.36, 1.38, 39.48], [-6.36, 5.98, 38.21], [-8.27, 2.92, 38.06], [-4.45, 5.98, 36.95], [-6.38, 2.89, 35.49], [-6.38, 5.93, 34.36], [-4.46, 3.0, 34.25], [-4.39, 4.55, 32.99], [-4.57, 1.47, 33.03], [-8.27, 5.72, 31.62], [-6.35, 2.76, 31.52], [-6.29, 5.87, 30.49]], "relaxed_positions_A": [[-5.85, 3.88, 7.73], [-2.99, 2.25, 7.73], [-2.15, 4.13, 7.48], [-5.01, 2.0, 7.48], [-5.71, 0.99, 9.23], [-2.85, 5.14, 9.23], [-2.15, 1.03, 9.28], [-5.01, 5.1, 9.28], [-5.72, 4.08, 11.07], [-2.86, 2.05, 11.07], [-2.17, 4.1, 11.03], [-5.03, 2.03, 11.03], [-5.71, 1.02, 12.81], [-2.85, 5.11, 12.81], [-2.16, 1.02, 12.81], [-5.02, 5.11, 12.81], [-5.71, 4.09, 14.58], [-2.85, 2.04, 14.58], [-2.16, 4.09, 14.58], [-5.02, 2.04, 14.58], [-5.71, 1.02, 16.35], [-2.85, 5.11, 16.35], [-2.16, 1.02, 16.35], [-5.02, 5.11, 16.35], [-5.71, 4.09, 18.12], [-2.85, 2.04, 18.12], [-2.16, 4.09, 18.12], [-5.02, 2.04, 18.12], [-5.71, 1.02, 19.89], [-2.85, 5.11, 19.89], [-2.16, 1.02, 19.89], [-5.02, 5.11, 19.89], [-5.71, 4.09, 21.66], [-2.85, 2.04, 21.66], [-2.16, 4.09, 21.66], [-5.02, 2.04, 21.66], [-5.71, 1.02, 23.43], [-2.85, 5.11, 23.43], [-2.16, 1.02, 23.43], [-5.02, 5.11, 23.43], [-5.72, 4.12, 25.19], [-2.88, 2.03, 25.18], [-2.19, 4.07, 25.21], [-5.05, 2.07, 25.22], [-5.72, 1.13, 27.07], [-2.85, 5.02, 27.06], [-2.18, 0.92, 26.9], [-5.0, 5.23, 26.91], [-5.85, 4.16, 28.51], [-2.97, 1.99, 28.54], [-2.15, 3.92, 28.8], [-5.05, 2.23, 28.83], [-0.12, 3.88, 7.73], [-8.71, 2.25, 7.73], [-7.87, 4.13, 7.48], [-10.73, 2.0, 7.48], [-11.44, 0.99, 9.23], [-8.57, 5.14, 9.23], [-7.88, 1.03, 9.28], [-10.74, 5.1, 9.28], [-11.44, 4.08, 11.07], [-8.58, 2.05, 11.07], [-7.89, 4.1, 11.03], [-10.75, 2.03, 11.03], [-11.44, 1.02, 12.81], [-8.57, 5.11, 12.81], [-7.88, 1.02, 12.81], [-10.74, 5.11, 12.81], [-11.44, 4.09, 14.58], [-8.57, 2.04, 14.58], [-7.88, 4.09, 14.58], [-10.74, 2.04, 14.58], [-11.44, 1.02, 16.35], [-8.57, 5.11, 16.35], [-7.88, 1.02, 16.35], [-10.74, 5.11, 16.35], [-11.44, 4.09, 18.12], [-8.57, 2.04, 18.12], [-7.88, 4.09, 18.12], [-10.74, 2.04, 18.12], [-11.44, 1.02, 19.89], [-8.57, 5.11, 19.89], [-7.88, 1.02, 19.89], [-10.74, 5.11, 19.89], [-11.44, 4.09, 21.66], [-8.57, 2.04, 21.66], [-7.88, 4.09, 21.66], [-10.74, 2.04, 21.66], [-11.44, 1.02, 23.43], [-8.57, 5.11, 23.43], [-7.88, 1.02, 23.43], [-10.74, 5.11, 23.43], [-0.02, 4.1, 25.18], [-8.59, 2.04, 25.16], [-7.89, 4.08, 25.2], [-10.76, 2.06, 25.22], [-0.04, 1.09, 27.04], [-8.62, 5.05, 27.01], [-7.86, 0.92, 26.89], [-10.77, 5.19, 26.91], [-0.06, 4.13, 28.59], [-8.75, 2.08, 28.38], [-7.93, 3.94, 28.73], [-10.8, 2.15, 28.8], [-10.18, 2.92, 48.55], [-10.17, 5.98, 47.37], [-8.27, 2.92, 47.33], [-8.27, 4.48, 46.04], [-8.27, 1.35, 46.04], [-0.64, 5.98, 44.74], [-10.17, 2.92, 44.65], [-10.18, 5.98, 43.5], [-8.27, 2.92, 42.04], [-8.27, 5.98, 40.92], [-10.18, 2.92, 40.78], [-10.18, 4.45, 39.51], [-10.18, 1.39, 39.51], [-10.18, 5.98, 38.24], [-0.64, 2.92, 38.09], [-8.27, 5.98, 36.98], [-10.16, 2.88, 35.5], [-10.16, 5.91, 34.4], [-8.26, 2.79, 34.2], [-8.26, 4.29, 32.95], [-8.28, 1.25, 32.88], [-0.62, 6.08, 31.76], [-10.19, 2.69, 31.58], [-10.26, 5.65, 30.47], [-2.55, 2.92, 48.55], [-2.54, 5.98, 47.37], [-0.64, 2.92, 47.33], [-0.64, 4.48, 46.04], [-0.64, 1.35, 46.04], [-4.45, 5.98, 44.74], [-2.54, 2.92, 44.65], [-2.54, 5.98, 43.5], [-0.64, 2.92, 42.04], [-0.64, 5.98, 40.92], [-2.54, 2.92, 40.78], [-2.54, 4.45, 39.51], [-2.54, 1.39, 39.51], [-2.54, 5.98, 38.24], [-4.45, 2.92, 38.09], [-0.64, 5.98, 36.98], [-2.55, 2.99, 35.52], [-2.54, 6.11, 34.43], [-0.64, 2.97, 34.27], [-0.72, 4.52, 33.01], [-0.53, 1.42, 33.05], [-4.43, -0.0, 31.76], [-2.54, 3.33, 31.57], [-2.53, 0.35, 30.57], [-6.36, 2.92, 48.55], [-6.36, 5.98, 47.37], [-4.45, 2.92, 47.33], [-4.46, 4.48, 46.04], [-4.46, 1.35, 46.04], [-8.27, 5.98, 44.74], [-6.36, 2.92, 44.65], [-6.36, 5.98, 43.5], [-4.45, 2.92, 42.04], [-4.45, 5.98, 40.92], [-6.36, 2.92, 40.78], [-6.36, 4.45, 39.51], [-6.36, 1.39, 39.51], [-6.36, 5.98, 38.24], [-8.27, 2.92, 38.09], [-4.45, 5.98, 36.98], [-6.38, 2.89, 35.5], [-6.37, 5.94, 34.38], [-4.46, 2.99, 34.26], [-4.39, 4.54, 32.99], [-4.56, 1.47, 33.04], [-8.27, 5.74, 31.64], [-6.34, 2.76, 31.54], [-6.29, 5.87, 30.5]], "largest_force_eV_per_A": 0.063}, "notes_on_the_results": {"warnings": ["r²SCAN all but closes InN's gap, so its edges are less sure."]}, "run_times": ["structure search with the learned potential PET-MAD and D3 (176 atoms): 356 s on 16 vCPUs (AMD EPYC).", "r²SCAN+rVV10 potentials and edges of a bulk crystal in our DFT code, 2 runs (4 to 8 atoms): 4 to 7 s each on 16 vCPUs (AMD EPYC, Intel Xeon).", "HSE06 band edges of a bulk crystal in our DFT code, 2 runs (4 to 8 atoms): 6 to 10 s each on 16 vCPUs (AMD EPYC).", "r²SCAN+rVV10 relaxation of a slab in our DFT code, 3 runs (72 to 176 atoms): 32 to 447 s each on 16 vCPUs (AMD EPYC, Intel Xeon).", "r²SCAN+rVV10 single point of a slab in our DFT code, 3 runs (72 to 176 atoms): 61 to 241 s each on 16 vCPUs (AMD EPYC, Intel Xeon)."]}